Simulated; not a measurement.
{"series": "Adsorption of the methylaluminium chlorides on hydroxylated monoclinic HfO₂(001), with 7.6 bridging OH per nm², beyond DFT", "what_changes": "the number of Cl", "about": "These values are gathered from the members' own records, and the series may have further members that aren't given here. A pair of members is compared in the methods that have both. The methods disagree on it if two put it in opposite orders, each by more than any stated margin, and it's otherwise too close to tell if one is within that margin. Signs are counted likewise. A percentage is null where the mean size is within the margin. Agreement between methods doesn't show that they're right.", "quantities": [{"quantity": "adsorption energy, in eV", "methods_and_checks": ["Plane-wave PAW DFT, with one adsorbate in a periodic slab's cell. A learned potential proposed the poses, r²SCAN+rVV10 relaxed the best, and the other functionals took its lowest structure, which they relaxed again on metals and left as it was elsewhere, so another form may be lower in them. Each value is for the lowest structure found in which the adsorbate stays whole, counted from the clean slab and the free adsorbate, and is negative for binding. A member that reacted in every start, or in effect in its lowest structure, is missing. Reactions weren't searched for and no barrier was calculated, so a member with no remark on a lower product may be only metastable too. Members can also differ in their cell, as each one's coverage shows, and unlike surfaces in their slab's thickness and in how fully they're ended. The methods beyond DFT are single points on r²SCAN+rVV10's structures. The RPA takes the whole slab and PBEsol's orbitals, and rSE adds renormalised single excitations. A CCSD(T)-corrected value is RPA+rSE's on the slab, or failing that r²SCAN+rVV10's, plus CCSD(T)'s difference from it on a capped cluster."], "members": [{"member": "AlMe3", "note": "0.9 per nm²; Al bonded to the surface's O at 1.84 Å; counted from the monomer, though its vapour can be largely dimers; in r²SCAN+rVV10 its class is unchecked against measurements; in RPA+rSE its class is unchecked against measurements", "RPA+rSE": -1.72, "RPA": -1.49, "r²SCAN+rVV10": -1.81, "rev-vdW-DF2": -1.46, "RPBE-D3": -1.35, "HSE06-D3": -1.9, "ωB97M-V": -1.82}, {"member": "AlMe2Cl", "note": "0.9 per nm²; Al bonded to the surface's O at 1.82 Å; counted from the monomer, though its vapour can be largely dimers; in r²SCAN+rVV10 its class is unchecked against measurements; in RPA+rSE its class is unchecked against measurements", "RPA+rSE": -2.2, "RPA": -2.01, "r²SCAN+rVV10": -2.28, "rev-vdW-DF2": -1.92, "RPBE-D3": -1.75, "HSE06-D3": -2.4, "ωB97M-V": -2.32}, {"member": "AlCl3", "note": "0.9 per nm²; Al bonded to the surface's O at 1.76 Å, hydrogen-bonded; counted from the monomer, though its vapour can be largely dimers; the search also met a lower product of a reaction, at -3.35 eV in r²SCAN+rVV10; in r²SCAN+rVV10 its class is unchecked against measurements; in RPA+rSE its class is unchecked against measurements", "RPA+rSE": -2.69, "RPA": -2.55, "r²SCAN+rVV10": -2.82, "rev-vdW-DF2": -2.44, "RPBE-D3": -2.29, "HSE06-D3": -3.0, "ωB97M-V": -2.87}], "agreement": {"margin": 0.05, "all methods": {"on_each_member's_sign": {"agree": 3, "disagree": 0}, "on_each_pair's_order": {"agree": 3, "disagree": 0}}, "RPA against RPA+rSE": {"on_each_member's_sign": {"agree": 3, "disagree": 0}, "on_each_pair's_order": {"agree": 3, "disagree": 0}, "mean_difference": 0.187, "mean_absolute_difference_as_percent_of_the_mean_size": 8.5, "mean_absolute_difference_in_changes_between_members_as_percent_of_their_mean_size": 9.3}, "r²SCAN+rVV10 against RPA+rSE": {"on_each_member's_sign": {"agree": 3, "disagree": 0}, "on_each_pair's_order": {"agree": 3, "disagree": 0}, "mean_difference": -0.1, "mean_absolute_difference_as_percent_of_the_mean_size": 4.5, "mean_absolute_difference_in_changes_between_members_as_percent_of_their_mean_size": 5.2}, "rev-vdW-DF2 against RPA+rSE": {"on_each_member's_sign": {"agree": 3, "disagree": 0}, "on_each_pair's_order": {"agree": 3, "disagree": 0}, "mean_difference": 0.263, "mean_absolute_difference_as_percent_of_the_mean_size": 12.0, "mean_absolute_difference_in_changes_between_members_as_percent_of_their_mean_size": 3.1}, "RPBE-D3 against RPA+rSE": {"on_each_member's_sign": {"agree": 3, "disagree": 0}, "on_each_pair's_order": {"agree": 3, "disagree": 0}, "mean_difference": 0.407, "mean_absolute_difference_as_percent_of_the_mean_size": 18.5, "mean_absolute_difference_in_changes_between_members_as_percent_of_their_mean_size": 8.2}, "HSE06-D3 against RPA+rSE": {"on_each_member's_sign": {"agree": 3, "disagree": 0}, "on_each_pair's_order": {"agree": 3, "disagree": 0}, "mean_difference": -0.23, "mean_absolute_difference_as_percent_of_the_mean_size": 10.4, "mean_absolute_difference_in_changes_between_members_as_percent_of_their_mean_size": 13.4}, "ωB97M-V against RPA+rSE": {"on_each_member's_sign": {"agree": 3, "disagree": 0}, "on_each_pair's_order": {"agree": 3, "disagree": 0}, "mean_difference": -0.133, "mean_absolute_difference_as_percent_of_the_mean_size": 6.1, "mean_absolute_difference_in_changes_between_members_as_percent_of_their_mean_size": 8.2}}}]}